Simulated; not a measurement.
{"subject": "Diffusion of C as an interstitial along the coincidence interface of RuAl(110) with Ta-terminated WC-type TaN(0001)", "series": ["Interstitials diffusing along the coincidence interface of RuAl(110) with Ta-terminated WC-type TaN(0001), in which the moving element changes", "Diffusion of C as an interstitial along interfaces of RuAl (CsCl type), in which the liner or cap changes"], "method": "Plane-wave PAW r²SCAN, at a cutoff of 510 eV, with no spin–orbit coupling, zero-point energy, tunnelling or entropy. The periodic cell has 284 sites and one defect, 10.3 Å from its images. Its size is fixed, as are the atoms at its second interface, 13.0 Å away through the RuAl and 11.0 Å on the other side. The perfect crystal's cell has 128 sites, and meshes that are about as dense. A learned potential proposed the defect's forms and the hops between them, some of several atoms at once, from 4.5 Å into the RuAl, where heights are negative, to 1.0 Å beyond the interface. The guest wasn't tried on the sites of the TaN or inside that, where it may lie lower. An optimiser of ours then relaxed on r²SCAN's forces the forms that might be lowest, and the forms and saddles of the lowest routes, aiming at 0.03 eV/Å, on 3 k-points and with a Gaussian smearing of 0.25 eV. Those runs had no spin. Hops in which atoms pass from site to site in a ring round the cell, or that take an antisite about half its width from the rest of the defect, were left out. Each relaxed hop was traced from end to end, in steps that move no atom by more than about 1 Å, so a short one may have no points but its ends and its top. No frequencies were calculated. Each energy is a single point on 18 k-points, with a search for lower electronic states, extrapolated from a smearing of 0.15 eV. There the program solves a few k-points and interpolates to the rest, and the search's trials take a coarser mesh. The other methods are such single points on r²SCAN's deciding structures, on 18 k-points, scaled to their own volume of RuAl: PBEsol (480 eV, lengths × 0.9975) and RPBE (480 eV, lengths × 1.0131). Lengths, charges and moments are r²SCAN's. A route is a chain of hops that carries C on without end, at least partly along the named direction, and its migration barrier is its highest point over that defect's lowest form. Each migration barrier counts from the lowest state in its own cell, so where the interface binds the mover it can have a higher one than the crystal and still carry more.", "known_errors": "In random cases without a gap, a second search, twice as hard and on another potential, changed the easiest direction's value by 0.03 eV on average (2% of the mean value), and by over 0.1 eV in 4 of 32, and the other direction's by 0.02 eV on average (1% of the mean value), and by over 0.1 eV in 3 of 32. In tests, mostly of metals' grain boundaries, a new search in a cell of about twice the area changed the easiest direction's value by 0.15 eV on average (8% of the mean value), and by over 0.1 eV in 7 of 12, and the other direction's by 0.13 eV on average (6% of the mean value), and by over 0.1 eV in 3 of 11. One ordered boundary or interface at 0 K isn't a real one, which is more disordered and has many routes.", "lab_check": "This sort missed its lab check, of activation energies along wires' interfaces. Differences between liners or caps were off by 0.39 eV, or 128% of their measured size. Real liners and caps are often amorphous, and ours are crystals.", "clean_interface": {"method": "r²SCAN", "surface_cells_of_wire_and_partner": [6, 10], "angle_between_their_shortest_lattice_vectors_deg": 24.7, "wire_strain_percent": 0, "partner_principal_strains_percent": [1.6, -0.5], "wire_thickness_A": 13.0, "partner_thickness_A": 11.1, "wire_atoms_in_a_full_layer": 24, "wire_atoms_added_at_the_interface": 0, "wires_outer_layers": [{"atoms": 24, "spacing_from_the_partners_first_layer_A": 2.37}], "pairs_across_the_interface": {"Al-N": {"shortest_A": 3.94}, "Al-Ta": {"shortest_A": 2.65, "within_3.49_A": {"pairs_per_nm2": 17.2, "mean_A": 2.93}}, "Ru-N": {"shortest_A": 3.7}, "Ru-Ta": {"shortest_A": 2.45, "within_3.79_A": {"pairs_per_nm2": 31.8, "mean_A": 3.04}}}, "work_of_separation_J_m2": 5.07, "work_of_parting_one_layer_within_the_wire_J_m2": 4.23, "found_by": "learned potentials' searches over translations and the number of the wire's formula units, with the lowest forms relaxed in r²SCAN. The orientation and termination were chosen, and the interface was kept sharp."}, "in_the_perfect_crystal": [{"defect": "C as an interstitial", "searched": {"PET-MAD": {"starts": 23, "forms": 2, "paths": 15}, "r²SCAN": {"forms": 2, "paths": 1}}, "forms": [{"form": "A", "C": {"neighbours_A": {"Al": [1.93, 1.93], "Ru": [2.02, 2.02, 2.02, 2.02]}, "next_atom_beyond_those_A": 3.36, "Voronoi_volume_A3": 7.9, "Bader_charge_e": -1.61}, "over_the_lowest_form_eV": {"r²SCAN": 0.0}}, {"form": "B", "C": {"neighbours_A": {"Ru": [1.78, 1.78], "Al": [2.2, 2.2, 2.2, 2.2]}, "next_atom_beyond_those_A": 3.33, "Voronoi_volume_A3": 8.6, "Bader_charge_e": -1.56}, "over_the_lowest_form_eV": {"r²SCAN": 1.31}}], "main_hops": [{"hop": 1, "between_forms": ["B", "A"], "atoms_that_move_A": [["C", 1.49]], "C_at_the_top": {"neighbours_A": {"Ru": [1.81, 1.81], "Al": [2.04, 2.04]}, "next_atom_beyond_those_A": 2.54, "Voronoi_volume_A3": 8.9, "Bader_charge_e": -1.43}, "top_over_its_two_ends_eV": {"r²SCAN": [0.4, 1.72]}, "top_over_the_lowest_form_eV": {"r²SCAN": 1.72}}], "lowest_route_in_any_direction": {"hops_in_a_repeat": 2, "repeat_A": 2.98, "highest_hop": 1, "migration_barrier_eV": {"r²SCAN": 1.72, "PBEsol": 1.73, "RPBE": 1.55}}}], "at_the_interface": [{"defect": "C as an interstitial", "searched": {"PET-MAD": {"starts": 224, "forms": 60, "paths": 194}, "r²SCAN": {"forms": 6, "paths": 4, "further_tops_looked_at": 3}}, "forms": [{"form": "A", "C": {"height_A": -0.1, "neighbours_A": {"Ru": [1.94, 2.21], "Al": [1.98], "Ta": [2.06, 2.12, 2.31]}, "next_atom_beyond_those_A": 2.79, "Voronoi_volume_A3": 9.5, "Bader_charge_e": -1.75}, "over_the_lowest_form_eV": {"r²SCAN": 0.0}}, {"form": "B", "C": {"height_A": -0.06, "neighbours_A": {"Al": [1.93], "Ru": [2.06, 2.11], "Ta": [2.07, 2.14, 2.22]}, "next_atom_beyond_those_A": 2.79, "Voronoi_volume_A3": 9.2, "Bader_charge_e": -1.82}, "over_the_lowest_form_eV": {"r²SCAN": 0.52}}, {"form": "C", "C": {"height_A": -0.05, "neighbours_A": {"Al": [1.89], "Ta": [2.04, 2.2, 2.21], "Ru": [2.11, 2.2]}, "next_atom_beyond_those_A": 2.78, "Voronoi_volume_A3": 9.8, "Bader_charge_e": -1.8}, "over_the_lowest_form_eV": {"r²SCAN": 1.18}}, {"form": "D", "C": {"height_A": -0.23, "neighbours_A": {"Ru": [1.94, 2.22], "Ta": [2.08, 2.24, 2.59], "Al": [2.2, 2.28]}, "next_atom_beyond_those_A": 3.12, "Voronoi_volume_A3": 9.8, "Bader_charge_e": -1.83}, "over_the_lowest_form_eV": {"r²SCAN": 1.39}}, {"form": "E", "C": {"height_A": 0.04, "neighbours_A": {"Ru": [1.92], "Ta": [1.97, 2.19, 2.24], "Al": [2.14, 2.23]}, "next_atom_beyond_those_A": 3.01, "Voronoi_volume_A3": 9.6, "Bader_charge_e": -2.0}, "over_the_lowest_form_eV": {"r²SCAN": 1.46}}], "main_hops": [{"hop": 1, "between_forms": ["D", "B"], "atoms_that_move_A": [["C", 1.07]], "C_at_the_top": {"height_A": -0.23, "neighbours_A": {"Ru": [1.94, 2.22], "Ta": [2.08, 2.24, 2.59], "Al": [2.2, 2.28]}, "next_atom_beyond_those_A": 3.12, "Voronoi_volume_A3": 9.8, "Bader_charge_e": -1.83}, "top": "Its higher end, as no barrier was found between the two.", "top_over_its_two_ends_eV": {"r²SCAN": [0.0, 0.87]}, "top_over_the_lowest_form_eV": {"r²SCAN": 1.39}}, {"hop": 2, "between_forms": ["D", "C"], "atoms_that_move_A": [["C", 1.54]], "C_at_the_top": {"height_A": -0.07, "neighbours_A": {"Al": [2.0], "Ru": [2.01, 2.08], "Ta": [2.05, 2.1]}, "next_atom_beyond_those_A": 2.76, "Voronoi_volume_A3": 10.0, "Bader_charge_e": -1.7}, "top_over_its_two_ends_eV": {"r²SCAN": [0.22, 0.43]}, "top_over_the_lowest_form_eV": {"r²SCAN": 1.61}}, {"hop": 3, "between_forms": ["E", "B"], "atoms_that_move_A": [["C", 1.48]], "C_at_the_top": {"height_A": 0.1, "neighbours_A": {"Ru": [1.95], "Ta": [2.0, 2.03], "Al": [2.06]}, "next_atom_beyond_those_A": 2.56, "Voronoi_volume_A3": 9.9, "Bader_charge_e": -1.82}, "top_over_its_two_ends_eV": {"r²SCAN": [0.24, 1.18]}, "top_over_the_lowest_form_eV": {"r²SCAN": 1.7}}, {"hop": 4, "between_forms": ["C", "E"], "atoms_that_move_A": [["C", 2.06]], "C_at_the_top": {"height_A": 0.0, "neighbours_A": {"Al": [1.86], "Ta": [1.98, 2.11, 2.3], "Ru": [2.08]}, "next_atom_beyond_those_A": 2.63, "Voronoi_volume_A3": 9.7, "Bader_charge_e": -1.85}, "top_over_its_two_ends_eV": {"r²SCAN": [0.69, 0.41]}, "top_over_the_lowest_form_eV": {"r²SCAN": 1.87}}], "lowest_route_along_[001]": {"hops_in_a_repeat": 4, "repeat_A": {"[001]": 2.98, "[1-10]": 4.22}, "highest_hop": 4, "migration_barrier_eV": {"r²SCAN": 1.87, "PBEsol": 1.86, "RPBE": 1.73}}, "lowest_route_along_[1-10]": {"hops_in_a_repeat": 4, "repeat_A": {"[001]": 2.98, "[1-10]": 4.22}, "highest_hop": 4, "migration_barrier_eV": {"r²SCAN": 1.87, "PBEsol": 1.86, "RPBE": 1.73}}}], "result": {"in the perfect crystal": {"migration_barrier_eV": {"r²SCAN": 1.72, "PBEsol": 1.73, "RPBE": 1.55}}, "along [001]": {"migration_barrier_eV": {"r²SCAN": 1.87, "PBEsol": 1.86, "RPBE": 1.73}}, "along [1-10]": {"migration_barrier_eV": {"r²SCAN": 1.87, "PBEsol": 1.86, "RPBE": 1.73}}, "segregation_energy_eV_negative_if_bound": {"r²SCAN": -1.26, "PBEsol": -1.29, "RPBE": -1.23}, "easiest_top_over_the_lowest_state_in_the_perfect_crystal_eV": {"r²SCAN": 0.61, "PBEsol": 0.57, "RPBE": 0.5}, "easiest_direction_less_the_perfect_crystal_eV": {"r²SCAN": 0.15, "PBEsol": 0.13, "RPBE": 0.18}, "agreement": "The methods agree on the sign. In r²SCAN, PBEsol and RPBE the migration barrier is higher along the interface. They span 0.05 eV, or 28% of the largest.", "with_the_segregation_energy_counted": {"about": "That difference plus the segregation energy is the change in the activation energy of the flux that this defect carries, while it's dilute and in equilibrium with the perfect crystal. A strongly bound one soon fills its sites, and then gains less. Another defect may carry more.", "easiest_direction_less_the_perfect_crystal_eV": {"r²SCAN": -1.11, "PBEsol": -1.16, "RPBE": -1.05}, "agreement": "The methods agree on the sign. In r²SCAN, PBEsol and RPBE that flux has a lower activation energy along the interface. They span 0.11 eV, or 9% of the largest."}, "log10_rates": {"about": "The common logarithm of (kT/h) exp(−E/kT), per second, with that migration barrier as E. The prefactor is assumed, and entropies and correlation are left out, so it may be off by a few powers of ten. It's for a defect that is already there.", "at_100_C": {"easiest direction": {"r²SCAN": -12.4, "PBEsol": -12.2, "RPBE": -10.5, "spread": 1.9}, "perfect crystal": {"r²SCAN": -10.3, "PBEsol": -10.5, "RPBE": -8.0, "spread": 2.5}}, "at_400_C": {"easiest direction": {"r²SCAN": -0.9, "PBEsol": -0.8, "RPBE": 0.2, "spread": 1.1}, "perfect crystal": {"r²SCAN": 0.3, "PBEsol": 0.2, "RPBE": 1.5, "spread": 1.3}}}}, "structures": {"of": "C as an interstitial, at the interface, relaxed in r²SCAN", "cell_A": [[5.9655, 8.4365, 0.0], [-11.931, 8.4365, 0.0], [0.6049, -0.4314, 24.0188]], "interface_at_z_A": 12.01, "symbols": "Ru Al Ru Al Ru Al Ru Al Ru Al Ru Al N N N N N N N N N N Ta Ta Ta Ta Ta Ta Ta Ta Ta Ta Ru Al Ru Al Ru Al Ru Al Ru Al Ru Al N N N N N N N N N N Ta Ta Ta Ta Ta Ta Ta Ta Ta Ta Ru Al Ru Al Ru Al Ru Al Ru Al Ru Al Ru Al Ru Al Ru Al Ru Al Ru Al Ru Al Ru Al Ru Al Ru Al Ru Al Ru Al Ru Al Ru Al Ru Al Ru Al Ru Al Ru Al Ru Al Ru Al Ru Al Ru Al Ru Al Ru Al Ru Al Ta Ta Ta Ta Ta Ta Ta Ta Ta Ta N N N N N N N N N N Ta Ta Ta Ta Ta Ta Ta Ta Ta Ta N N N N N N N N N N Ta Ta Ta Ta Ta Ta Ta Ta Ta Ta Ru Al Ru Al Ru Al Ru Al Ru Al Ru Al Ru Al Ru Al Ru Al Ru Al Ru Al Ru Al Ru Al Ru Al Ru Al Ru Al Ru Al Ru Al Ru Al Ru Al Ru Al Ru Al Ru Al Ru Al Ru Al Ru Al Ru Al Ru Al Ru Al Ru Al Ta Ta Ta Ta Ta Ta Ta Ta Ta Ta N N N N N N N N N N Ta Ta Ta Ta Ta Ta Ta Ta Ta Ta N N N N N N N N N N Ta Ta Ta Ta Ta Ta Ta Ta Ta Ta C", "lowest_form_A": [[-9.37, 7.98, 0.03], [-7.83, 10.12, 0.5], [-2.6, 7.62, 24.01], [-4.74, 5.96, 0.29], [-6.54, 7.94, 0.08], [-7.87, 5.76, 0.23], [-3.02, 3.96, 0.14], [-1.65, 6.1, 0.28], [2.67, 3.87, 0.05], [1.2, 1.73, 0.28], [-0.2, 3.88, 0.05], [-1.74, 1.77, 0.51], [2.99, 4.18, 20.41], [0.58, 5.85, 20.42], [-1.83, 7.57, 20.38], [-7.12, 5.09, 20.33], [-9.5, 6.76, 20.38], [0.29, 2.91, 20.41], [-2.12, 4.57, 20.39], [-4.45, 6.33, 20.36], [-6.8, 8.03, 20.37], [-9.22, 9.69, 20.4], [2.0, 2.8, 21.87], [-0.46, 4.38, 21.86], [-2.8, 6.12, 21.86], [-5.07, 7.92, 21.83], [-7.5, 9.58, 21.88], [-0.7, 1.5, 21.91], [-3.19, 3.16, 21.86], [-5.48, 4.96, 21.84], [-7.74, 6.66, 21.81], [-10.17, 8.26, 21.85], [-6.39, 12.2, 0.03], [-4.85, 14.34, 0.5], [0.38, 11.84, 24.01], [-1.76, 10.18, 0.29], [-3.55, 12.16, 0.08], [-4.89, 9.98, 0.23], [-0.04, 8.18, 0.14], [1.33, 10.32, 0.28], [5.66, 8.09, 0.05], [4.18, 5.95, 0.28], [2.78, 8.1, 0.05], [1.24, 5.99, 0.51], [5.98, 8.4, 20.41], [3.56, 10.07, 20.42], [1.15, 11.79, 20.38], [-4.14, 9.3, 20.33], [-6.51, 10.98, 20.38], [3.27, 7.13, 20.41], [0.86, 8.79, 20.39], [-1.47, 10.55, 20.36], [-3.82, 12.25, 20.37], [-6.24, 13.91, 20.4], [4.99, 7.02, 21.87], [2.52, 8.59, 21.86], [0.18, 10.34, 21.86], [-2.09, 12.14, 21.83], [-4.52, 13.8, 21.88], [2.28, 5.71, 21.91], [-0.21, 7.38, 21.86], [-2.5, 9.18, 21.84], [-4.76, 10.88, 21.81], [-7.19, 12.48, 21.85], [-9.3, 10.17, 2.39], [-10.74, 8.02, 2.33], [-6.27, 5.94, 2.28], [-4.76, 8.03, 2.26], [-6.26, 10.12, 2.33], [-7.8, 8.03, 2.36], [-3.23, 5.98, 2.32], [-4.73, 3.88, 2.28], [-0.23, 1.74, 2.41], [1.22, 3.88, 2.35], [-0.28, 5.99, 2.38], [-1.7, 3.86, 2.38], [2.72, 3.85, 4.46], [1.21, 1.74, 4.54], [-6.23, 8.04, 4.4], [-7.73, 5.94, 4.44], [-9.24, 8.05, 4.43], [-7.73, 10.16, 4.46], [-3.25, 8.06, 4.4], [-4.74, 5.95, 4.42], [-0.26, 3.86, 4.47], [-1.75, 1.75, 4.51], [-3.24, 3.86, 4.44], [-1.76, 5.97, 4.49], [-0.27, 1.76, 6.62], [1.23, 3.86, 6.57], [-6.23, 10.16, 6.55], [-7.71, 8.06, 6.49], [-9.18, 10.18, 6.58], [-10.69, 8.08, 6.55], [-6.23, 5.94, 6.54], [-4.74, 8.05, 6.52], [-0.25, 5.96, 6.62], [-1.75, 3.86, 6.59], [-3.25, 5.95, 6.57], [-4.73, 3.84, 6.53], [-0.22, 3.87, 8.72], [-1.72, 1.77, 8.76], [-9.14, 8.07, 8.63], [-7.68, 10.2, 8.68], [2.74, 3.88, 8.67], [1.31, 1.76, 8.66], [-6.26, 8.06, 8.63], [-7.72, 5.94, 8.65], [-3.26, 3.82, 8.72], [-1.75, 5.91, 8.74], [-3.22, 8.02, 8.65], [-4.78, 5.92, 8.62], [-0.19, 5.93, 11.04], [-1.73, 3.84, 10.73], [-9.07, 10.21, 10.99], [-10.65, 8.12, 10.52], [0.01, 1.86, 10.92], [1.38, 3.99, 10.76], [-6.17, 10.2, 10.99], [-7.7, 8.07, 10.74], [-3.48, 5.8, 10.92], [-4.84, 3.64, 10.76], [-6.33, 5.88, 10.99], [-4.76, 7.91, 10.49], [1.92, 2.7, 13.21], [-0.42, 4.43, 13.2], [-2.71, 6.21, 13.22], [-5.18, 7.84, 13.19], [-7.57, 9.56, 13.21], [-0.81, 1.47, 13.21], [-3.1, 3.26, 13.21], [-5.39, 4.92, 13.21], [-7.82, 6.58, 13.18], [-10.26, 8.26, 13.15], [2.95, 4.18, 14.65], [0.54, 5.87, 14.68], [-4.75, 3.37, 14.7], [-7.13, 5.06, 14.64], [-6.57, 10.95, 14.66], [0.25, 2.88, 14.68], [-2.08, 4.62, 14.69], [-4.44, 6.32, 14.66], [-6.86, 8.01, 14.67], [-9.27, 9.67, 14.66], [1.97, 2.78, 16.09], [-0.41, 4.46, 16.1], [-2.78, 6.18, 16.09], [-5.16, 7.87, 16.08], [-7.56, 9.55, 16.08], [-0.72, 1.5, 16.1], [-3.08, 3.21, 16.1], [-5.46, 4.92, 16.08], [-7.85, 6.6, 16.07], [-10.26, 8.27, 16.07], [2.98, 4.19, 17.54], [0.59, 5.87, 17.54], [-1.79, 7.58, 17.53], [-7.15, 5.06, 17.5], [-6.56, 10.96, 17.52], [0.28, 2.91, 17.54], [-2.09, 4.61, 17.54], [-4.47, 6.32, 17.52], [-6.85, 8.01, 17.52], [-9.25, 9.68, 17.53], [1.99, 2.78, 18.98], [-0.41, 4.46, 18.98], [-2.78, 6.16, 18.97], [-5.15, 7.88, 18.95], [-7.54, 9.56, 18.97], [-0.71, 1.51, 19.0], [-3.09, 3.19, 18.98], [-5.46, 4.92, 18.95], [-7.84, 6.61, 18.94], [-10.23, 8.28, 18.97], [-6.32, 14.38, 2.39], [-7.76, 12.24, 2.33], [-3.29, 10.15, 2.28], [-1.78, 12.24, 2.26], [-3.27, 14.34, 2.33], [-4.82, 12.25, 2.36], [-0.25, 10.2, 2.31], [-1.74, 8.1, 2.28], [2.75, 5.96, 2.41], [4.21, 8.1, 2.35], [2.71, 10.21, 2.38], [1.28, 8.08, 2.38], [5.7, 8.07, 4.46], [4.2, 5.96, 4.54], [-3.25, 12.26, 4.4], [-4.75, 10.16, 4.43], [-6.26, 12.27, 4.43], [-4.75, 14.38, 4.46], [-0.26, 12.28, 4.4], [-1.76, 10.17, 4.42], [2.72, 8.08, 4.47], [1.23, 5.97, 4.51], [-0.26, 8.08, 4.44], [1.23, 10.19, 4.49], [2.72, 5.97, 6.62], [4.21, 8.07, 6.56], [-3.24, 14.39, 6.55], [-4.74, 12.27, 6.48], [-6.2, 14.4, 6.58], [-7.7, 12.3, 6.55], [-3.25, 10.15, 6.52], [-1.75, 12.27, 6.51], [2.73, 10.18, 6.62], [1.23, 8.07, 6.59], [-0.25, 10.17, 6.56], [-1.74, 8.05, 6.53], [2.75, 8.09, 8.72], [1.26, 5.99, 8.76], [-6.15, 12.28, 8.64], [-4.71, 14.44, 8.68], [5.71, 8.1, 8.67], [4.29, 5.97, 8.66], [-3.29, 12.3, 8.6], [-4.72, 10.13, 8.63], [-0.27, 8.05, 8.72], [1.22, 10.14, 8.73], [-0.24, 12.25, 8.64], [-1.78, 10.17, 8.56], [2.79, 10.15, 11.04], [1.23, 8.07, 10.73], [-6.13, 14.44, 10.99], [-7.65, 12.33, 10.53], [2.97, 6.08, 10.92], [4.35, 8.22, 10.76], [-3.26, 14.45, 10.98], [-4.7, 12.32, 10.75], [-0.52, 10.08, 10.87], [-1.83, 7.86, 10.76], [-3.2, 10.24, 10.75], [-1.78, 12.34, 10.49], [4.89, 6.91, 13.21], [2.56, 8.64, 13.2], [0.26, 10.44, 13.19], [-2.18, 12.1, 13.14], [-4.57, 13.8, 13.18], [2.17, 5.7, 13.2], [-0.14, 7.49, 13.2], [-2.48, 9.17, 13.21], [-4.85, 10.83, 13.25], [-7.28, 12.48, 13.16], [5.94, 8.39, 14.65], [3.53, 10.09, 14.68], [-1.77, 7.61, 14.7], [-4.16, 9.28, 14.7], [-3.58, 15.16, 14.64], [3.23, 7.1, 14.68], [0.9, 8.84, 14.68], [-1.47, 10.54, 14.64], [-3.86, 12.24, 14.66], [-6.28, 13.89, 14.65], [4.95, 7.0, 16.09], [2.57, 8.68, 16.1], [0.2, 10.39, 16.08], [-2.17, 12.09, 16.06], [-4.58, 13.77, 16.08], [2.26, 5.72, 16.1], [-0.1, 7.43, 16.1], [-2.48, 9.14, 16.09], [-4.87, 10.83, 16.09], [-7.27, 12.49, 16.07], [5.96, 8.4, 17.53], [3.57, 10.08, 17.54], [1.19, 11.79, 17.53], [-4.17, 9.28, 17.52], [-3.58, 15.17, 17.51], [3.27, 7.13, 17.54], [0.89, 8.83, 17.53], [-1.48, 10.54, 17.51], [-3.86, 12.24, 17.51], [-6.26, 13.9, 17.52], [4.97, 7.0, 18.98], [2.57, 8.68, 18.98], [0.2, 10.38, 18.96], [-2.17, 12.1, 18.94], [-4.56, 13.78, 18.97], [2.28, 5.72, 19.0], [-0.11, 7.41, 18.98], [-2.47, 9.14, 18.95], [-4.85, 10.83, 18.95], [-7.25, 12.5, 18.97], [-4.39, 9.25, 11.91]], "top_of_the_easiest_route_A": [[-9.37, 7.98, 0.03], [-7.83, 10.12, 0.5], [-2.6, 7.62, 24.01], [-4.74, 5.96, 0.29], [-6.54, 7.94, 0.08], [-7.87, 5.76, 0.23], [-3.02, 3.96, 0.14], [-1.65, 6.1, 0.28], [2.67, 3.87, 0.05], [1.2, 1.73, 0.28], [-0.2, 3.88, 0.05], [-1.74, 1.77, 0.51], [2.99, 4.18, 20.41], [0.58, 5.85, 20.42], [-1.83, 7.57, 20.38], [-7.12, 5.09, 20.33], [-9.5, 6.76, 20.38], [0.29, 2.91, 20.41], [-2.12, 4.57, 20.39], [-4.45, 6.33, 20.36], [-6.8, 8.03, 20.37], [-9.22, 9.69, 20.4], [2.0, 2.8, 21.87], [-0.46, 4.38, 21.86], [-2.8, 6.12, 21.86], [-5.07, 7.92, 21.83], [-7.5, 9.58, 21.88], [-0.7, 1.5, 21.91], [-3.19, 3.16, 21.86], [-5.48, 4.96, 21.84], [-7.74, 6.66, 21.81], [-10.17, 8.26, 21.85], [-6.39, 12.2, 0.03], [-4.85, 14.34, 0.5], [0.38, 11.84, 24.01], [-1.76, 10.18, 0.29], [-3.55, 12.16, 0.08], [-4.89, 9.98, 0.23], [-0.04, 8.18, 0.14], [1.33, 10.32, 0.28], [5.66, 8.09, 0.05], [4.18, 5.95, 0.28], [2.78, 8.1, 0.05], [1.24, 5.99, 0.51], [5.98, 8.4, 20.41], [3.56, 10.07, 20.42], [1.15, 11.79, 20.38], [-4.14, 9.3, 20.33], [-6.51, 10.98, 20.38], [3.27, 7.13, 20.41], [0.86, 8.79, 20.39], [-1.47, 10.55, 20.36], [-3.82, 12.25, 20.37], [-6.24, 13.91, 20.4], [4.99, 7.02, 21.87], [2.52, 8.59, 21.86], [0.18, 10.34, 21.86], [-2.09, 12.14, 21.83], [-4.52, 13.8, 21.88], [2.28, 5.71, 21.91], [-0.21, 7.38, 21.86], [-2.5, 9.18, 21.84], [-4.76, 10.88, 21.81], [-7.19, 12.48, 21.85], [-9.33, 10.17, 2.38], [-10.78, 8.02, 2.33], [-6.3, 5.94, 2.27], [-4.8, 8.03, 2.25], [-6.28, 10.12, 2.33], [-7.85, 8.03, 2.34], [-3.26, 5.98, 2.31], [-4.76, 3.88, 2.28], [-0.26, 1.74, 2.41], [1.19, 3.89, 2.36], [-0.3, 5.99, 2.38], [-1.74, 3.87, 2.39], [2.66, 3.86, 4.46], [1.16, 1.75, 4.54], [-6.31, 8.05, 4.37], [-7.79, 5.94, 4.44], [-9.3, 8.06, 4.42], [-7.8, 10.16, 4.45], [-3.31, 8.06, 4.38], [-4.81, 5.95, 4.41], [-0.32, 3.87, 4.48], [-1.8, 1.76, 4.51], [-3.3, 3.86, 4.44], [-1.81, 5.97, 4.49], [-0.34, 1.77, 6.62], [1.15, 3.87, 6.58], [-6.32, 10.18, 6.55], [-7.81, 8.06, 6.46], [-9.27, 10.19, 6.58], [-10.77, 8.09, 6.55], [-6.33, 5.93, 6.54], [-4.88, 8.05, 6.43], [-0.33, 5.98, 6.61], [-1.83, 3.87, 6.6], [-3.35, 5.95, 6.56], [-4.81, 3.84, 6.54], [-0.32, 3.92, 8.74], [-1.8, 1.81, 8.76], [-9.24, 8.07, 8.62], [-7.79, 10.23, 8.68], [2.63, 3.91, 8.69], [1.21, 1.78, 8.66], [-6.4, 8.06, 8.6], [-7.82, 5.91, 8.66], [-3.36, 3.85, 8.74], [-1.88, 5.94, 8.68], [-3.45, 8.03, 8.48], [-4.92, 5.9, 8.63], [-0.48, 6.1, 10.97], [-1.81, 3.91, 10.75], [-9.19, 10.21, 10.98], [-10.74, 8.11, 10.53], [-0.07, 1.9, 10.92], [1.25, 4.07, 10.78], [-6.32, 10.2, 10.97], [-7.81, 8.07, 10.73], [-3.66, 5.82, 10.92], [-4.96, 3.64, 10.78], [-6.45, 5.86, 10.99], [-4.94, 8.03, 10.47], [1.94, 2.69, 13.2], [-0.38, 4.43, 13.23], [-2.62, 6.23, 13.18], [-5.06, 7.89, 13.13], [-7.53, 9.56, 13.17], [-0.78, 1.48, 13.22], [-3.07, 3.26, 13.21], [-5.34, 4.97, 13.21], [-7.78, 6.58, 13.17], [-10.23, 8.25, 13.15], [3.0, 4.15, 14.68], [0.6, 5.83, 14.75], [-4.72, 3.39, 14.7], [-7.09, 5.08, 14.64], [-6.53, 10.93, 14.64], [0.28, 2.88, 14.69], [-2.04, 4.63, 14.69], [-4.38, 6.34, 14.64], [-6.81, 8.01, 14.62], [-9.24, 9.66, 14.65], [2.0, 2.77, 16.09], [-0.38, 4.45, 16.11], [-2.74, 6.18, 16.09], [-5.12, 7.88, 16.04], [-7.53, 9.54, 16.07], [-0.69, 1.5, 16.11], [-3.05, 3.22, 16.1], [-5.43, 4.93, 16.08], [-7.82, 6.6, 16.06], [-10.23, 8.26, 16.06], [3.0, 4.18, 17.54], [0.62, 5.86, 17.57], [-1.77, 7.58, 17.54], [-7.13, 5.06, 17.5], [-6.54, 10.95, 17.51], [0.31, 2.91, 17.55], [-2.07, 4.61, 17.54], [-4.44, 6.33, 17.51], [-6.82, 8.01, 17.5], [-9.22, 9.67, 17.52], [2.0, 2.78, 18.98], [-0.4, 4.46, 18.99], [-2.78, 6.16, 18.97], [-5.14, 7.88, 18.94], [-7.53, 9.56, 18.97], [-0.69, 1.5, 19.0], [-3.08, 3.2, 18.98], [-5.45, 4.92, 18.95], [-7.82, 6.61, 18.94], [-10.22, 8.28, 18.96], [-6.34, 14.39, 2.39], [-7.79, 12.24, 2.33], [-3.32, 10.16, 2.27], [-1.81, 12.24, 2.26], [-3.3, 14.34, 2.33], [-4.86, 12.25, 2.35], [-0.27, 10.2, 2.31], [-1.77, 8.1, 2.28], [2.72, 5.96, 2.41], [4.18, 8.1, 2.35], [2.68, 10.21, 2.38], [1.25, 8.09, 2.38], [5.64, 8.07, 4.45], [4.14, 5.97, 4.54], [-3.31, 12.26, 4.4], [-4.81, 10.16, 4.43], [-6.32, 12.28, 4.43], [-4.81, 14.38, 4.46], [-0.32, 12.28, 4.4], [-1.82, 10.17, 4.42], [2.67, 8.09, 4.47], [1.18, 5.98, 4.5], [-0.31, 8.08, 4.43], [1.17, 10.19, 4.49], [2.64, 5.99, 6.62], [4.14, 8.09, 6.56], [-3.33, 14.39, 6.56], [-4.82, 12.28, 6.49], [-6.28, 14.41, 6.58], [-7.8, 12.31, 6.56], [-3.35, 10.16, 6.52], [-1.85, 12.27, 6.52], [2.66, 10.19, 6.61], [1.15, 8.09, 6.58], [-0.35, 10.18, 6.56], [-1.82, 8.06, 6.5], [2.67, 8.12, 8.72], [1.14, 6.03, 8.76], [-6.28, 12.3, 8.62], [-4.8, 14.44, 8.68], [5.63, 8.12, 8.67], [4.19, 6.0, 8.67], [-3.4, 12.28, 8.62], [-4.87, 10.17, 8.65], [-0.38, 8.1, 8.7], [1.14, 10.16, 8.73], [-0.36, 12.22, 8.66], [-1.93, 10.15, 8.61], [2.72, 10.2, 11.03], [1.19, 8.11, 10.74], [-6.22, 14.44, 10.98], [-7.78, 12.34, 10.55], [2.87, 6.12, 10.92], [4.28, 8.24, 10.77], [-3.34, 14.42, 10.98], [-4.86, 12.31, 10.73], [-0.66, 10.02, 10.93], [-2.27, 8.0, 10.45], [-3.49, 10.17, 10.95], [-1.92, 12.23, 10.51], [4.93, 6.92, 13.22], [2.61, 8.65, 13.22], [0.34, 10.44, 13.21], [-2.1, 12.1, 13.14], [-4.55, 13.78, 13.17], [2.26, 5.65, 13.23], [0.1, 7.43, 13.39], [-2.31, 9.14, 13.18], [-4.79, 10.79, 13.17], [-7.24, 12.46, 13.16], [5.97, 8.39, 14.66], [3.56, 10.09, 14.7], [-1.71, 7.6, 14.74], [-4.1, 9.29, 14.63], [-3.55, 15.15, 14.63], [3.28, 7.1, 14.7], [0.96, 8.87, 14.75], [-1.4, 10.54, 14.64], [-3.83, 12.22, 14.62], [-6.25, 13.88, 14.65], [4.99, 6.99, 16.1], [2.61, 8.68, 16.12], [0.24, 10.4, 16.1], [-2.14, 12.09, 16.05], [-4.55, 13.76, 16.07], [2.31, 5.71, 16.12], [-0.06, 7.43, 16.16], [-2.44, 9.14, 16.08], [-4.83, 10.82, 16.06], [-7.24, 12.47, 16.07], [5.98, 8.4, 17.54], [3.6, 10.09, 17.55], [1.22, 11.8, 17.53], [-4.14, 9.28, 17.5], [-3.56, 15.17, 17.51], [3.3, 7.12, 17.55], [0.92, 8.84, 17.56], [-1.46, 10.55, 17.51], [-3.84, 12.23, 17.5], [-6.24, 13.89, 17.52], [4.98, 7.0, 18.98], [2.59, 8.68, 18.99], [0.21, 10.38, 18.97], [-2.16, 12.1, 18.94], [-4.54, 13.78, 18.97], [2.29, 5.72, 19.0], [-0.1, 7.41, 18.99], [-2.46, 9.14, 18.95], [-4.84, 10.83, 18.94], [-7.24, 12.5, 18.97], [-1.3, 7.7, 12.01]]}, "run_times": ["search for forms and paths on the learned potential PET-MAD (285 atoms): 4,103 s on 16 vCPUs (AMD EPYC).", "r²SCAN relaxations of forms, paths and saddles in the DFT code, 13 runs (285 atoms): 292 to 4,334 s each on 16 vCPUs (AMD EPYC, Intel Xeon, Intel Xeon 6975P-C).", "search for forms and paths on the learned potential PET-MAD, 8 runs (129 to 285 atoms): 3 to 766 s each on 8 vCPUs (AMD EPYC, Intel Xeon).", "r²SCAN single point, with a search for lower electronic states, in the DFT code, 12 runs (129 to 285 atoms): 34 to 109 s each on one H100.", "PBEsol stresses of the perfect crystal, for its lattice, in the DFT code (2 atoms): 5 s on 16 vCPUs (AMD EPYC).", "PBEsol single point, with a search for lower electronic states, in the DFT code, 4 runs (129 to 285 atoms): 21 to 47 s each on one H100.", "RPBE stresses of the perfect crystal, for its lattice, in the DFT code (2 atoms): 5 s on 16 vCPUs (AMD EPYC).", "RPBE single point, with a search for lower electronic states, in the DFT code, 5 runs (129 to 285 atoms): 23 to 52 s each on one H100.", "PBEsol single point, with a search for lower electronic states, in the DFT code, 2 runs (128 to 284 atoms): 22 to 133 s each on one H200.", "r²SCAN relaxations of forms, paths and saddles in the DFT code, 3 runs (129 atoms): 240 to 281 s each on 8 vCPUs (AMD EPYC, Intel Xeon).", "r²SCAN single point, with a search for lower electronic states, in the DFT code (128 atoms): 307 s on 16 vCPUs (AMD EPYC).", "RPBE single point, with a search for lower electronic states, in the DFT code (128 atoms): 21 s on one H200."]}